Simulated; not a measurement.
{"formula": "V12WGe3", "space_group": "Pmmm", "property": "plasma frequency and Fermi velocity", "method": {"name": "r²SCAN", "program": "The DFT code and BoltzTraP2 26.3.1", "known_error": "In our tests on 28 metals, its plasma frequencies missed the measured ones by 13% in the median and were mostly too high, most of all in the magnets Fe and FeSn, at 1.7 and 2.6 times the measured."}, "notes": ["BoltzTraP2 interpolated the bands from 2940 irreducible k-points. The sums over the Fermi surface are at 300 K, without spin–orbit coupling. The plasma frequency is Drude's, unscreened. All electrons are taken to have one mean free path λ, which isn't calculated. Correlations that make electrons heavier are left out."], "values": {"plasma_frequency_eV": 2.24, "rms_fermi_velocity_1e5_m_per_s": 1.59, "resistivity_times_mean_free_path_1e-16_ohm_m2": 17.1, "lowest_plasma_frequency_eV": 2.12, "highest_plasma_frequency_eV": 2.45, "resistivity_times_mean_free_path_along_best_axis_1e-16_ohm_m2": 15.5, "resistivity_times_mean_free_path_along_worst_axis_1e-16_ohm_m2": 18.5}, "structure": {"cell": {"a": 4.747, "b": 4.777, "c": 9.505}, "sites": [["V", "2i", 0.2525, 0, 0], ["V", "2j", 0.2553, 0, 0.5], ["V", "2r", 0, 0.5, 0.1239], ["V", "2r", 0, 0.5, 0.3742], ["V", "4v", 0.5, 0.2538, 0.2514], ["W", "1f", 0.5, 0.5, 0], ["Ge", "1h", 0.5, 0.5, 0.5], ["Ge", "2q", 0, 0, 0.2515]], "relaxed_in": "r²SCAN", "starting_structure": "a guess, made by putting other elements into a known structure and scaling its cell"}, "ground_state": {"method": "r²SCAN", "program": "dft", "energy_above_hull_meV_per_atom": 10, "magnetic_order": "none"}, "notes_on_the_results": {"notes": ["The plasma frequency is 2.45 eV along a, 2.14 along b and 2.12 along c, with a root mean square of 2.24. On their own k-mesh, these sums have 1.02 states per eV and atom at the Fermi level.", "The resistivity times λ is 15.5 × 10⁻¹⁶ Ω m² along a, 17.5 along c and 18.5 along b, with a harmonic mean of 17.1."]}, "run_times": {"this_property": ["r²SCAN single point with band energies, 13 runs (16 atoms, 196 k-points): from 17 s (bands at 80 k-points) to 53 s (bands at 735 k-points) on 16 vCPUs, summing to 8.1 min.", "BoltzTraP2, band interpolation and Boltzmann transport, 5 runs (16 atoms): from 4 s (17 bands, 80 irreducible k-points) to 53 s (17 bands, 2,940 irreducible k-points) on 4 vCPUs (AMD EPYC), summing to 74 s.", "Together these used 2.2 vCPU-hours."]}}